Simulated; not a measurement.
{"series": "Diffusion of the Sc interstitial along grain boundaries of Al3Sc (L12)", "what_changes": "the boundary", "about": "These values are gathered from the members' own records, and the series may have further members that aren't given here. A pair of members is compared in the methods that have both. The methods disagree on it if two put it in opposite orders, each by more than any stated margin, and it's otherwise too close to tell if one is within that margin. Signs are counted likewise. A percentage is null where the mean size is within the margin. Agreement between methods doesn't show that they're right.", "quantities": [{"quantity": "migration barrier in the easiest direction, in eV", "methods_and_checks": ["r²SCAN forms and saddles in the DFT code, from a learned potential's search, with the other methods as single points on those structures, scaled to their own lattices. They're at 0 K, with one defect in a small periodic cell. Each migration barrier counts from the lowest state in its own cell, so a boundary that binds the mover can have a higher one than the crystal and still carry more. A migration barrier leaves out the cost of forming the defect. Antisites weren't sought beside a guest, while one of the host's own defects stands for any small group that was found with that atom less or more. Too few measurements could be compared to pass or fail our migration barriers in conducting compounds. The mean error of r²SCAN was 1.56 eV for 3 loosely measured activation energies of guests in films of TiN (205% of their size, with all of ours too high). Such measurements disagree widely, and a film may have open gaps between its grains."], "members": [{"member": "Σ11 (113)[1-10] symmetric tilt boundary", "note": "In the perfect crystal its lowest form is Sc on Al and what that has displaced, which in r²SCAN is 0.26 eV under the lowest listed one with no antisite. For the Sc interstitial, at the boundary: its route along [1-10] passes a form with an atom on another element's site, and such routes weren't sought systematically.", "r²SCAN": 1.6, "PBEsol": 1.65, "RPBE": 1.43}, {"member": "Σ5 (210)[001] symmetric tilt boundary", "note": "At the boundary its lowest form is Sc on Al and what that has displaced, which in r²SCAN is 1.47 eV under the lowest listed one with no antisite. In the perfect crystal its lowest form is Sc on Al and what that has displaced, which in r²SCAN is 0.26 eV under the lowest listed one with no antisite. For the Sc interstitial, at the boundary: its lowest form has an atom on another element's site, and might come apart. For the Sc interstitial, at the boundary: its route along [001] passes a form with an atom on another element's site, and such routes weren't sought systematically.", "r²SCAN": 1.94, "PBEsol": 1.73, "RPBE": 1.69}, {"member": "Σ3 (112)[1-10] symmetric tilt boundary", "note": "In the perfect crystal its lowest form is Sc on Al and what that has displaced, which in r²SCAN is 0.26 eV under the lowest listed one with no antisite. For the Sc interstitial, at the boundary: its route along [1-10] passes a form with an atom on another element's site, and such routes weren't sought systematically.", "r²SCAN": 2.39, "PBEsol": 2.39, "RPBE": 2.08}, {"member": "Σ5 (310)[001] symmetric tilt boundary", "note": "At the boundary its lowest form is Al on Sc, Sc on Al, Sc on Al and what that has displaced, which in r²SCAN is 0.35 eV under the lowest listed one with no antisite. In the perfect crystal its lowest form is Sc on Al and what that has displaced, which in r²SCAN is 0.26 eV under the lowest listed one with no antisite. For the Sc interstitial, at the boundary: its lowest form has an atom on another element's site, and might come apart. For the Sc interstitial, at the boundary: its route along [001] passes a form with an atom on another element's site, and such routes weren't sought systematically.", "r²SCAN": 1.84, "PBEsol": 1.79, "RPBE": 1.86}], "agreement": {"margin": 0.05, "all methods": {"on_each_member's_sign": {"agree": 4, "disagree": 0}, "on_each_pair's_order": {"agree": 5, "disagree": 1}}, "PBEsol against r²SCAN": {"on_each_member's_sign": {"agree": 4, "disagree": 0}, "on_each_pair's_order": {"agree": 5, "disagree": 1}, "mean_difference": -0.0525, "mean_absolute_difference_as_percent_of_the_mean_size": 4.0, "mean_absolute_difference_in_changes_between_members_as_percent_of_their_mean_size": 33.6}, "RPBE against r²SCAN": {"on_each_member's_sign": {"agree": 4, "disagree": 0}, "on_each_pair's_order": {"agree": 5, "disagree": 1}, "mean_difference": -0.178, "mean_absolute_difference_as_percent_of_the_mean_size": 9.7, "mean_absolute_difference_in_changes_between_members_as_percent_of_their_mean_size": 43.3}}}, {"quantity": "segregation energy of the lowest state, in eV (negative where it's bound)", "methods_and_checks": ["r²SCAN forms and saddles in the DFT code, from a learned potential's search, with the other methods as single points on those structures, scaled to their own lattices. They're at 0 K, with one defect in a small periodic cell. Each migration barrier counts from the lowest state in its own cell, so a boundary that binds the mover can have a higher one than the crystal and still carry more. A migration barrier leaves out the cost of forming the defect. Antisites weren't sought beside a guest, while one of the host's own defects stands for any small group that was found with that atom less or more. Too few measurements could be compared to pass or fail our migration barriers in conducting compounds. The mean error of r²SCAN was 1.56 eV for 3 loosely measured activation energies of guests in films of TiN (205% of their size, with all of ours too high). Such measurements disagree widely, and a film may have open gaps between its grains."], "members": [{"member": "Σ11 (113)[1-10] symmetric tilt boundary", "note": "In the perfect crystal its lowest form is Sc on Al and what that has displaced, which in r²SCAN is 0.26 eV under the lowest listed one with no antisite. For the Sc interstitial, at the boundary: its route along [1-10] passes a form with an atom on another element's site, and such routes weren't sought systematically. For the Sc interstitial, in the perfect crystal: its lowest form has an atom on another element's site, and might come apart. For the Sc interstitial, in the perfect crystal: its route in any direction passes a form with an atom on another element's site, and such routes weren't sought systematically.", "r²SCAN": -2.1, "PBEsol": -2.07, "RPBE": -1.89}, {"member": "Σ5 (210)[001] symmetric tilt boundary", "note": "At the boundary its lowest form is Sc on Al and what that has displaced, which in r²SCAN is 1.47 eV under the lowest listed one with no antisite. In the perfect crystal its lowest form is Sc on Al and what that has displaced, which in r²SCAN is 0.26 eV under the lowest listed one with no antisite. For the Sc interstitial, at the boundary: its lowest form has an atom on another element's site, and might come apart. For the Sc interstitial, at the boundary: its route along [001] passes a form with an atom on another element's site, and such routes weren't sought systematically. For the Sc interstitial, in the perfect crystal: its lowest form has an atom on another element's site, and might come apart. For the Sc interstitial, in the perfect crystal: its route in any direction passes a form with an atom on another element's site, and such routes weren't sought systematically.", "r²SCAN": -3.6, "PBEsol": -3.77, "RPBE": -3.3}, {"member": "Σ3 (112)[1-10] symmetric tilt boundary", "note": "In the perfect crystal its lowest form is Sc on Al and what that has displaced, which in r²SCAN is 0.26 eV under the lowest listed one with no antisite. For the Sc interstitial, at the boundary: its route along [1-10] passes a form with an atom on another element's site, and such routes weren't sought systematically. For the Sc interstitial, in the perfect crystal: its lowest form has an atom on another element's site, and might come apart. For the Sc interstitial, in the perfect crystal: its route in any direction passes a form with an atom on another element's site, and such routes weren't sought systematically.", "r²SCAN": -3.51, "PBEsol": -3.35, "RPBE": -3.01}, {"member": "Σ5 (310)[001] symmetric tilt boundary", "note": "At the boundary its lowest form is Al on Sc, Sc on Al, Sc on Al and what that has displaced, which in r²SCAN is 0.35 eV under the lowest listed one with no antisite. In the perfect crystal its lowest form is Sc on Al and what that has displaced, which in r²SCAN is 0.26 eV under the lowest listed one with no antisite. For the Sc interstitial, at the boundary: its lowest form has an atom on another element's site, and might come apart. For the Sc interstitial, at the boundary: its route along [001] passes a form with an atom on another element's site, and such routes weren't sought systematically. For the Sc interstitial, in the perfect crystal: its lowest form has an atom on another element's site, and might come apart. For the Sc interstitial, in the perfect crystal: its route in any direction passes a form with an atom on another element's site, and such routes weren't sought systematically.", "r²SCAN": -3.22, "PBEsol": -3.47, "RPBE": -3.1}], "agreement": {"margin": 0.05, "all methods": {"on_each_member's_sign": {"agree": 4, "disagree": 0}, "on_each_pair's_order": {"agree": 5, "disagree": 1}}, "PBEsol against r²SCAN": {"on_each_member's_sign": {"agree": 4, "disagree": 0}, "on_each_pair's_order": {"agree": 5, "disagree": 1}, "mean_difference": -0.0575, "mean_absolute_difference_as_percent_of_the_mean_size": 4.9, "mean_absolute_difference_in_changes_between_members_as_percent_of_their_mean_size": 29.9}, "RPBE against r²SCAN": {"on_each_member's_sign": {"agree": 4, "disagree": 0}, "on_each_pair's_order": {"agree": 5, "disagree": 1}, "mean_difference": 0.283, "mean_absolute_difference_as_percent_of_the_mean_size": 9.1, "mean_absolute_difference_in_changes_between_members_as_percent_of_their_mean_size": 25.7}}}, {"quantity": "migration barrier in the easiest direction less the perfect crystal's, in eV", "methods_and_checks": ["r²SCAN forms and saddles in the DFT code, from a learned potential's search, with the other methods as single points on those structures, scaled to their own lattices. They're at 0 K, with one defect in a small periodic cell. Each migration barrier counts from the lowest state in its own cell, so a boundary that binds the mover can have a higher one than the crystal and still carry more. A migration barrier leaves out the cost of forming the defect. Antisites weren't sought beside a guest, while one of the host's own defects stands for any small group that was found with that atom less or more. Too few measurements could be compared to pass or fail our migration barriers in conducting compounds. The mean error of r²SCAN was 1.56 eV for 3 loosely measured activation energies of guests in films of TiN (205% of their size, with all of ours too high). Such measurements disagree widely, and a film may have open gaps between its grains."], "members": [{"member": "Σ11 (113)[1-10] symmetric tilt boundary", "note": "In the perfect crystal its lowest form is Sc on Al and what that has displaced, which in r²SCAN is 0.26 eV under the lowest listed one with no antisite. For the Sc interstitial, at the boundary: its route along [1-10] passes a form with an atom on another element's site, and such routes weren't sought systematically. For the Sc interstitial, in the perfect crystal: its lowest form has an atom on another element's site, and might come apart. For the Sc interstitial, in the perfect crystal: its route in any direction passes a form with an atom on another element's site, and such routes weren't sought systematically.", "r²SCAN": 0.8, "PBEsol": 0.83, "RPBE": 0.64}, {"member": "Σ5 (210)[001] symmetric tilt boundary", "note": "At the boundary its lowest form is Sc on Al and what that has displaced, which in r²SCAN is 1.47 eV under the lowest listed one with no antisite. In the perfect crystal its lowest form is Sc on Al and what that has displaced, which in r²SCAN is 0.26 eV under the lowest listed one with no antisite. For the Sc interstitial, at the boundary: its lowest form has an atom on another element's site, and might come apart. For the Sc interstitial, at the boundary: its route along [001] passes a form with an atom on another element's site, and such routes weren't sought systematically. For the Sc interstitial, in the perfect crystal: its lowest form has an atom on another element's site, and might come apart. For the Sc interstitial, in the perfect crystal: its route in any direction passes a form with an atom on another element's site, and such routes weren't sought systematically.", "r²SCAN": 1.14, "PBEsol": 0.92, "RPBE": 0.91}, {"member": "Σ3 (112)[1-10] symmetric tilt boundary", "note": "In the perfect crystal its lowest form is Sc on Al and what that has displaced, which in r²SCAN is 0.26 eV under the lowest listed one with no antisite. For the Sc interstitial, at the boundary: its route along [1-10] passes a form with an atom on another element's site, and such routes weren't sought systematically. For the Sc interstitial, in the perfect crystal: its lowest form has an atom on another element's site, and might come apart. For the Sc interstitial, in the perfect crystal: its route in any direction passes a form with an atom on another element's site, and such routes weren't sought systematically.", "r²SCAN": 1.59, "PBEsol": 1.57, "RPBE": 1.3}, {"member": "Σ5 (310)[001] symmetric tilt boundary", "note": "At the boundary its lowest form is Al on Sc, Sc on Al, Sc on Al and what that has displaced, which in r²SCAN is 0.35 eV under the lowest listed one with no antisite. In the perfect crystal its lowest form is Sc on Al and what that has displaced, which in r²SCAN is 0.26 eV under the lowest listed one with no antisite. For the Sc interstitial, at the boundary: its lowest form has an atom on another element's site, and might come apart. For the Sc interstitial, at the boundary: its route along [001] passes a form with an atom on another element's site, and such routes weren't sought systematically. For the Sc interstitial, in the perfect crystal: its lowest form has an atom on another element's site, and might come apart. For the Sc interstitial, in the perfect crystal: its route in any direction passes a form with an atom on another element's site, and such routes weren't sought systematically.", "r²SCAN": 1.04, "PBEsol": 0.98, "RPBE": 1.07}], "agreement": {"margin": 0.05, "all methods": {"on_each_member's_sign": {"agree": 4, "disagree": 0}, "on_each_pair's_order": {"agree": 5, "disagree": 1}}, "PBEsol against r²SCAN": {"on_each_member's_sign": {"agree": 4, "disagree": 0}, "on_each_pair's_order": {"agree": 5, "disagree": 1}, "mean_difference": -0.0675, "mean_absolute_difference_as_percent_of_the_mean_size": 7.2, "mean_absolute_difference_in_changes_between_members_as_percent_of_their_mean_size": 32.0}, "RPBE against r²SCAN": {"on_each_member's_sign": {"agree": 4, "disagree": 0}, "on_each_pair's_order": {"agree": 5, "disagree": 1}, "mean_difference": -0.162, "mean_absolute_difference_as_percent_of_the_mean_size": 15.5, "mean_absolute_difference_in_changes_between_members_as_percent_of_their_mean_size": 41.7}}}, {"quantity": "activation energy of that mover's dilute flux in the easiest direction less the perfect crystal's, in eV (with the segregation energy counted)", "methods_and_checks": ["r²SCAN forms and saddles in the DFT code, from a learned potential's search, with the other methods as single points on those structures, scaled to their own lattices. They're at 0 K, with one defect in a small periodic cell. Each migration barrier counts from the lowest state in its own cell, so a boundary that binds the mover can have a higher one than the crystal and still carry more. A migration barrier leaves out the cost of forming the defect. Antisites weren't sought beside a guest, while one of the host's own defects stands for any small group that was found with that atom less or more. Too few measurements could be compared to pass or fail our migration barriers in conducting compounds. The mean error of r²SCAN was 1.56 eV for 3 loosely measured activation energies of guests in films of TiN (205% of their size, with all of ours too high). Such measurements disagree widely, and a film may have open gaps between its grains."], "members": [{"member": "Σ11 (113)[1-10] symmetric tilt boundary", "note": "In the perfect crystal its lowest form is Sc on Al and what that has displaced, which in r²SCAN is 0.26 eV under the lowest listed one with no antisite. For the Sc interstitial, at the boundary: its route along [1-10] passes a form with an atom on another element's site, and such routes weren't sought systematically. For the Sc interstitial, in the perfect crystal: its lowest form has an atom on another element's site, and might come apart. For the Sc interstitial, in the perfect crystal: its route in any direction passes a form with an atom on another element's site, and such routes weren't sought systematically.", "r²SCAN": -1.3, "PBEsol": -1.24, "RPBE": -1.25}, {"member": "Σ5 (210)[001] symmetric tilt boundary", "note": "At the boundary its lowest form is Sc on Al and what that has displaced, which in r²SCAN is 1.47 eV under the lowest listed one with no antisite. In the perfect crystal its lowest form is Sc on Al and what that has displaced, which in r²SCAN is 0.26 eV under the lowest listed one with no antisite. For the Sc interstitial, at the boundary: its lowest form has an atom on another element's site, and might come apart. For the Sc interstitial, at the boundary: its route along [001] passes a form with an atom on another element's site, and such routes weren't sought systematically. For the Sc interstitial, in the perfect crystal: its lowest form has an atom on another element's site, and might come apart. For the Sc interstitial, in the perfect crystal: its route in any direction passes a form with an atom on another element's site, and such routes weren't sought systematically.", "r²SCAN": -2.45, "PBEsol": -2.85, "RPBE": -2.39}, {"member": "Σ3 (112)[1-10] symmetric tilt boundary", "note": "In the perfect crystal its lowest form is Sc on Al and what that has displaced, which in r²SCAN is 0.26 eV under the lowest listed one with no antisite. For the Sc interstitial, at the boundary: its route along [1-10] passes a form with an atom on another element's site, and such routes weren't sought systematically. For the Sc interstitial, in the perfect crystal: its lowest form has an atom on another element's site, and might come apart. For the Sc interstitial, in the perfect crystal: its route in any direction passes a form with an atom on another element's site, and such routes weren't sought systematically.", "r²SCAN": -1.91, "PBEsol": -1.78, "RPBE": -1.71}, {"member": "Σ5 (310)[001] symmetric tilt boundary", "note": "At the boundary its lowest form is Al on Sc, Sc on Al, Sc on Al and what that has displaced, which in r²SCAN is 0.35 eV under the lowest listed one with no antisite. In the perfect crystal its lowest form is Sc on Al and what that has displaced, which in r²SCAN is 0.26 eV under the lowest listed one with no antisite. For the Sc interstitial, at the boundary: its lowest form has an atom on another element's site, and might come apart. For the Sc interstitial, at the boundary: its route along [001] passes a form with an atom on another element's site, and such routes weren't sought systematically. For the Sc interstitial, in the perfect crystal: its lowest form has an atom on another element's site, and might come apart. For the Sc interstitial, in the perfect crystal: its route in any direction passes a form with an atom on another element's site, and such routes weren't sought systematically.", "r²SCAN": -2.17, "PBEsol": -2.49, "RPBE": -2.03}], "agreement": {"margin": 0.05, "all methods": {"on_each_member's_sign": {"agree": 4, "disagree": 0}, "on_each_pair's_order": {"agree": 6, "disagree": 0}}, "PBEsol against r²SCAN": {"on_each_member's_sign": {"agree": 4, "disagree": 0}, "on_each_pair's_order": {"agree": 6, "disagree": 0}, "mean_difference": -0.133, "mean_absolute_difference_as_percent_of_the_mean_size": 11.6, "mean_absolute_difference_in_changes_between_members_as_percent_of_their_mean_size": 53.1}, "RPBE against r²SCAN": {"on_each_member's_sign": {"agree": 4, "disagree": 0}, "on_each_pair's_order": {"agree": 6, "disagree": 0}, "mean_difference": 0.113, "mean_absolute_difference_as_percent_of_the_mean_size": 5.7, "mean_absolute_difference_in_changes_between_members_as_percent_of_their_mean_size": 14.3}}}]}